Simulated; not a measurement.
{"property": "migration barrier, by several methods", "host": "MgO", "host_structure": "rock-salt", "defect": "vacancy of O", "charge": 2, "unpaired_electrons": 0, "definition": "One hop of an atom of O into the fully charged vacancy, over the shortest distance between two sites of that element (in r²SCAN's perfect crystal, 2.97 Å), counted from the lower of its two ends. It had one elastic band, and no other path or form was sought, so it needn't be the barrier to long-range diffusion. That charge needn't be the stable one.", "in_every_method": "The structures are r²SCAN's, in fixed supercells on the host's r²SCAN lattice, and the other methods' values are at those. A method shares the doubts of those that it builds on. There is no zero-point, thermal or spin–orbit term, and the two functionals have no added dispersion term. The supercells have no spin polarisation. A charged cell has a uniform background, and no correction, which would nearly cancel in a barrier.", "check_against_measurements": "The measured barriers were in cubic halides, LiH, MgO and SrTiO₃, and all but one were under 1 eV, so they say little of other oxides, nitrides or higher charges, whose errors may be several times as large.", "methods": [{"method": "r²SCAN", "program": "dft", "how": "Plane-wave PAW DFT at 520 eV, in 216 sites. The structures were relaxed with Γ alone, and the value is from single points with one mean-value k-point.", "known_error": "It missed 18 measured barriers of vacancies in simple salts and oxides by 0.10 eV on average (at worst 0.34 too low).", "barrier_eV": 2.22, "energies_of_the_band's_images_as_relaxed_eV": [0.0, 0.45, 1.64, 2.22, 1.64, 0.45, 0.0]}, {"method": "HSE06", "program": "dft", "how": "r²SCAN's value, plus the change from r²SCAN to HSE06 in self-consistent single points, in 64 sites at 520 eV with one mean-value k-point.", "known_error": "It missed 18 measured barriers of vacancies in simple salts and oxides by 0.12 eV on average (at worst 0.38 too low).", "barrier_eV": 2.14}, {"method": "RPA+ on r²SCAN's orbitals", "program": "dft", "how": "r²SCAN's value, plus the change from r²SCAN to exact exchange with random-phase correlation and a local short-range correction, evaluated once on r²SCAN's orbitals. That is for the whole cell of 64 sites at 500 eV, without the cores' correlation, at the one k-point (½, ½, 0).", "known_error": "It missed 18 measured barriers of vacancies in simple salts and oxides by 0.09 eV on average (at worst 0.33 too low). Another k-point moved its change by up to 0.24 eV in a test with a small gap, and by 0.03 or less in four others.", "barrier_eV": 2.21, "each_run_with_its_scf": ["7.0 minutes on 32 vCPUs, with 18 GiB", "5.6 minutes on 32 vCPUs, with 18 GiB"]}, {"method": "RPA+ on HSE06's orbitals", "program": "dft", "how": "HSE06's value, plus the change from HSE06 to exact exchange with random-phase correlation and a local short-range correction, evaluated once on HSE06's orbitals. That is for the whole cell of 64 sites at 500 eV, without the cores' correlation, at the one k-point (½, ½, 0).", "known_error": "It missed 18 measured barriers of vacancies in simple salts and oxides by 0.09 eV on average (at worst 0.34 too low). Other k-points moved its change by up to 0.05 eV in five hops in Si and Ge.", "barrier_eV": 2.21, "each_run_with_its_scf": ["8.2 minutes on 32 vCPUs, with 18 GiB", "7.5 minutes on 32 vCPUs, with 18 GiB"]}, {"method": "CCSD(T) embedded in RPA+", "program": "dft", "how": "The value in RPA+ on HSE06's orbitals, plus the change when coupled cluster with singles, doubles and perturbative triples replaces it for 56 electrons on and around 1 O and 6 Mg, in the same cell and at the same k-point. It keeps about 8 to 11 virtual natural orbitals for each occupied one, with an MP2 correction for more. The rest of the crystal stays in RPA+.", "known_error": "It missed 18 measured barriers of vacancies in simple salts and oxides by 0.09 eV on average (at worst 0.34 too low). A larger region or more virtual orbitals moved it by up to 0.03 eV in five simple closed-shell hops.", "barrier_eV": 2.21, "each_run_with_its_scf_and_rpa": ["20.6 minutes on 32 vCPUs, with 37 GiB", "20.0 minutes on 32 vCPUs, with 35 GiB"]}], "warnings_in_those_runs": {"correlation_precision": "With these settings, the correlated method runs partly below double precision."}, "structures": {"about": "r²SCAN's places in the smaller cell, in Å, of the atoms near the change, at the minimum and then at the saddle, where like atoms are paired by nearness. A star marks CCSD(T)'s region.", "unit_cell_ang": [[4.205, 0.0, 0.0], [0.0, 4.205, 0.0], [0.0, 0.0, 4.205]], "supercell_ang": [[8.409, 0.0, 0.0], [0.0, 8.409, 0.0], [0.0, 0.0, 8.409]], "atoms": ["O* 0.00 0.00 0.00 → 1.00 -0.02 1.00", "Mg* -0.22 0.00 2.05 → -0.27 0.00 2.27", "Mg* 2.05 0.00 -0.22 → 2.27 0.00 -0.27", "Mg* -0.05 -2.10 -0.05 → 0.03 -2.16 0.02", "Mg* -0.05 2.10 -0.05 → 0.02 2.16 0.02", "Mg* -2.15 0.00 -0.07 → -2.28 0.00 -0.05", "Mg* -0.07 0.00 -2.15 → -0.05 0.00 -2.28", "Mg 2.05 -2.27 2.05 → 1.98 -2.16 1.98", "Mg 2.05 2.27 2.05 → 1.98 2.16 1.98", "O 0.00 -2.05 2.05 → -0.10 -2.16 2.11", "O 2.05 -2.05 0.00 → 2.11 -2.16 -0.11", "O 0.00 2.05 2.05 → -0.10 2.16 2.10", "O 2.05 2.05 0.00 → 2.10 2.16 -0.10", "O -2.15 0.00 2.05 → -2.17 0.00 2.04", "O 2.05 0.00 -2.15 → 2.04 0.00 -2.17", "O -2.15 -2.09 -0.04 → -2.09 -2.04 -0.03", "O -0.04 -2.09 -2.15 → -0.03 -2.04 -2.09", "O -2.15 2.09 -0.04 → -2.09 2.04 -0.03", "O -0.04 2.09 -2.15 → -0.03 2.04 -2.09", "O -2.15 0.00 -2.15 → -2.11 0.00 -2.11"]}, "run_times": ["r²SCAN relaxation of the crystal, in the DFT code (8 atoms): 16 s on 16 vCPUs (AMD EPYC).", "r²SCAN relaxation, in the DFT code, 4 runs (63 to 215 atoms): 9 to 31 s each on 16 vCPUs (AMD EPYC).", "r²SCAN elastic band, in the DFT code, 2 runs (63 to 215 atoms): 21 to 62 s each on 32 vCPUs (AMD EPYC).", "r²SCAN single point, in the DFT code, 4 runs (63 to 215 atoms): 7 to 29 s each on 16 vCPUs (AMD EPYC).", "HSE06 single point, in the DFT code, 2 runs (63 atoms): 16 to 19 s each on 16 vCPUs (AMD EPYC).", "RPA+ single point on r²SCAN's orbitals, in the DFT code, 2 runs (63 atoms): 339 to 419 s each on 32 vCPUs (AMD EPYC).", "RPA+ single point on HSE06's orbitals, in the DFT code, 2 runs (63 atoms): 448 to 491 s each on 32 vCPUs (AMD EPYC).", "CCSD(T) within RPA+ single point on HSE06's orbitals, in the DFT code, 2 runs (63 atoms): 1,201 to 1,237 s each on 32 vCPUs (AMD EPYC)."]}